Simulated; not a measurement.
{"formula": "Sr2LuOsO6", "space_group": "P2_1/c", "property": "magnetic ordering temperature, exchange couplings and magnons", "method": {"name": "r²SCAN linear response, with a classical Monte Carlo", "program": "The DFT code and UppASD 6.0.2", "known_error": "On insulators it came within a fifth of the measured ordering temperature for 10 of 16 in our first test, but within a quarter for only 3 of 11 in a second, where it gave 0.5 to 5 times the measured one."}, "notes": ["The spins are turned slightly, with all the electrons free to relax, and the energy is mapped on E = −Σ J e·e over pairs of unit vectors, so a positive J favours parallel spins.", "The response is on a k-mesh of 96 points, with 212 empty bands and a smearing of 0.05 eV.", "The model leaves out anisotropy, which can hold a collinear order against a small gain.", "The Curie–Weiss temperature is much rougher than an ordering temperature, and can have the wrong sign where couplings compete.", "A coupling's neighbours are the number of such pairs that an atom of its first site has, on average.", "With the same couplings, quantum spins S would have mean-field and Curie–Weiss temperatures (S + 1)/S times as large as these classical ones.", "An element's sites are numbered as they come in the structure.", "The values leave out spin–orbit coupling.", "The remaining notes are on the crystal's structure and ground state.", "The magnetic orders were compared without spin–orbit coupling, which is strong on Os, and can change which is lowest.", "r²SCAN can choose the wrong magnetic order, or give one to a crystal that really has none."], "caution": "Some of these results are doubtful; see the notes after them.", "values": {"neel_temperature_K": null, "mean_field_temperature_K": null, "curie_weiss_temperature_K": -291, "model_keeps_the_order": false, "magnon_bandwidth_meV": null, "mean_spins_with_what_they_induce_μB": {"Os": 2.88}, "chief_couplings": [{"pair": "Os–Os", "distance_Å": 5.75, "neighbours": 12, "spins": "67% opposed", "J_meV": {"from": -9.2, "to": -5.1}}, {"pair": "Os–Os", "distance_Å": 8.13, "neighbours": 6, "spins": "parallel", "J_meV": 0.22}, {"pair": "Os–Os", "distance_Å": 9.97, "neighbours": 18, "spins": "67% opposed", "J_meV": {"from": -0.05, "to": -0.02}}]}, "structure": {"cell": {"a": 5.745, "b": 5.763, "c": 9.934, "beta": 125.12}, "sites": [["Sr", "4e", 0.2564, 0.0285, 0.7507], ["Lu", "2a", 0, 0, 0], ["Os", "2d", 0.5, 0, 0.5], ["O", "4e", 0.1982, 0.0133, 0.2632], ["O", "4e", 0.2646, 0.7051, 0.0338], ["O", "4e", 0.3316, 0.2295, 0.0347]], "relaxed_in": "r²SCAN", "starting_structure": "a guess, made by putting other elements into another crystal's structure, and relaxing or resizing it with learned potentials"}, "ground_state": {"method": "r²SCAN", "program": "dft", "energy_above_hull_meV_per_atom": 0, "magnetic_order": "antiferromagnetic"}, "notes_on_the_results": {"notes": ["These values belong to the calculated collinear order, which may well not be the real one, and another order would have others. With no atom moved, an order that alternates from cell to cell lies 1.2 meV per Os lower than the order that the search found.", "In this calculation it is an insulator. The moments on O2 (0.11 μB) and O3 (0.10 μB) count as induced, and not as spins.", "All of one atom's couplings add up to: Os +12.9 meV. In such a sum each counts as positive where it favours this order. The model fades them out between 7 and 14 Å, and each sum is of the faded ones, though the chief couplings are given whole. In the model, parallel spins lie 44 meV per spin above this order, with the structure held.", "Cooled in UppASD, the model ends in another collinear order, 11 meV per spin below this order. That gain is 62.4% of the cooled state's energy. In that state the Os–Os pairs at 5.75 Å that are parallel in this order have a mean cosine of −1.00, and the Os–Os pairs at 5.75 Å that are opposed in this order have a mean cosine of 0.00.", "In a classical Monte Carlo (UppASD) the cooled state orders at 68 K, against 132 K in mean field. Since that state isn't the collinear order that was calculated, neither of its temperatures is given as a value. Couplings from small turns may not hold so far from the calculated order, so they suggest only that turning some spins would lower it.", "The remaining notes are on the crystal's structure and ground state.", "Without a U, the gap in r²SCAN of a compound with moments on an open d shell can be several times too narrow."]}, "run_times": {"this_property": ["r²SCAN single point (20 atoms, 60 k-points, spin-polarised, light settings): 8 s on 16 vCPUs (AMD EPYC).", "r²SCAN single point with exchange couplings (20 atoms, 96 k-points, spin-polarised): 7.5 min on 16 vCPUs (Intel Xeon).", "UppASD, classical Heisenberg Monte Carlo temperature scan with the model's ground state (2 spins and 78 couplings per cell, supercells of some thousands of spins): 66 s on 16 vCPUs (AMD EPYC).", "Together these used 2.3 vCPU-hours."]}}